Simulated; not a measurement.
{"series": "The wires of Mo (bcc) along [110]", "what_changes": "the diameter, and with it the cross-section's shape and any surplus element", "about": "These values are gathered from the members' own records, and the series may have further members that aren't given here. A pair of members is compared in the methods that have both. The methods disagree on it if two put it in opposite orders, each by more than any stated margin, and it's otherwise too close to tell if one is within that margin. Signs are counted likewise. A percentage is null where the mean size is within the margin. Agreement between methods doesn't show that they're right.", "quantities": [{"quantity": "the ballistic conductance per area along [110], in 1/(fΩ m²)", "methods_and_checks": [{"for": ["0.42 nm, of Mo4", "0.60 nm, of Mo8", "1.27 nm, of Mo36"], "about": "Plane-wave DFT in VASP, for perfect, free-standing cuts through the crystal, relaxed in r²SCAN in their shortest repeat, and scaled to each other method's lattice. PBEsol+SOC has spin–orbit coupling. Sizes are nominal. The ballistic conductance counts the open channels at 300 K, and isn't a resistivity. It hasn't been checked against measurements."}, {"for": ["0.79 nm, of Mo14", "1.04 nm, of Mo24", "1.71 nm, of Mo65"], "about": "Plane-wave DFT in VASP, for perfect, free-standing cuts through the crystal, relaxed in r²SCAN in their shortest repeat, and scaled to each other method's lattice. Sizes are nominal. The ballistic conductance counts the open channels at 300 K, and isn't a resistivity. It hasn't been checked against measurements."}], "members": [{"member": "0.42 nm, of Mo4", "r²SCAN": 2.2, "PBEsol": 2.25, "RPBE": 2.18, "PBEsol+SOC": 2.24}, {"member": "0.60 nm, of Mo8", "note": "It has moments in r²SCAN, unlike the bulk in these runs. r²SCAN tends to overestimate a metal's moments, so they may be too large or spurious. The methods differ by over half on the largest moment, which is part of their spread. In r²SCAN two starts ended in different states of the spins, and this is the lowest that we found. In r²SCAN it has a gap, so only thermal carriers conduct, and their number is very unsure, as these functionals usually underestimate gaps. The work function is then counted from within that gap. ", "r²SCAN": 0.143, "PBEsol": 1.37, "RPBE": 0.975}, {"member": "0.79 nm, of Mo14", "note": "It has moments in r²SCAN, unlike the bulk in these runs. r²SCAN tends to overestimate a metal's moments, so they may be too large or spurious.", "r²SCAN": 0.919, "PBEsol": 1.32, "RPBE": 1.15}, {"member": "1.04 nm, of Mo24", "note": "It has moments in r²SCAN, unlike the bulk in these runs. r²SCAN tends to overestimate a metal's moments, so they may be too large or spurious.", "r²SCAN": 0.683, "PBEsol": 0.729, "RPBE": 0.701}, {"member": "1.27 nm, of Mo36", "r²SCAN": 0.827, "PBEsol": 0.845, "RPBE": 0.816, "PBEsol+SOC": 0.742}, {"member": "1.71 nm, of Mo65", "r²SCAN": 0.481, "PBEsol": 0.46, "RPBE": 0.452}]}, {"quantity": "the excess energy over the bulk and any surplus element, for the nominal surface, in J/m²", "methods_and_checks": [{"for": ["0.42 nm, of Mo4", "0.60 nm, of Mo8", "1.27 nm, of Mo36"], "about": "Plane-wave DFT in VASP, for perfect, free-standing cuts through the crystal, relaxed in r²SCAN in their shortest repeat, and scaled to each other method's lattice. PBEsol+SOC has spin–orbit coupling. Sizes are nominal. The ballistic conductance counts the open channels at 300 K, and isn't a resistivity. It hasn't been checked against measurements."}, {"for": ["0.79 nm, of Mo14", "1.04 nm, of Mo24", "1.71 nm, of Mo65"], "about": "Plane-wave DFT in VASP, for perfect, free-standing cuts through the crystal, relaxed in r²SCAN in their shortest repeat, and scaled to each other method's lattice. Sizes are nominal. The ballistic conductance counts the open channels at 300 K, and isn't a resistivity. It hasn't been checked against measurements."}], "members": [{"member": "0.42 nm, of Mo4", "r²SCAN": 3.06, "PBEsol": 3.26, "RPBE": 2.64}, {"member": "0.60 nm, of Mo8", "note": "It has moments in r²SCAN, unlike the bulk in these runs. r²SCAN tends to overestimate a metal's moments, so they may be too large or spurious. The methods differ by over half on the largest moment, which is part of their spread. In r²SCAN two starts ended in different states of the spins, and this is the lowest that we found. In r²SCAN it has a gap, so only thermal carriers conduct, and their number is very unsure, as these functionals usually underestimate gaps. The work function is then counted from within that gap. ", "r²SCAN": 3.18, "PBEsol": 3.36, "RPBE": 2.76}, {"member": "0.79 nm, of Mo14", "note": "It has moments in r²SCAN, unlike the bulk in these runs. r²SCAN tends to overestimate a metal's moments, so they may be too large or spurious.", "r²SCAN": 3.32, "PBEsol": 3.47, "RPBE": 2.89}, {"member": "1.04 nm, of Mo24", "note": "It has moments in r²SCAN, unlike the bulk in these runs. r²SCAN tends to overestimate a metal's moments, so they may be too large or spurious.", "r²SCAN": 3.3, "PBEsol": 3.43, "RPBE": 2.86}, {"member": "1.27 nm, of Mo36", "r²SCAN": 3.28, "PBEsol": 3.41, "RPBE": 2.84}, {"member": "1.71 nm, of Mo65", "r²SCAN": 3.28, "PBEsol": 3.39, "RPBE": 2.84}], "agreement": {"margin": 0.03, "all methods": {"on_each_member's_sign": {"agree": 6, "disagree": 0}, "on_each_pair's_order": {"agree": 10, "disagree": 0, "too_close_to_tell": 5}}, "PBEsol against r²SCAN": {"on_each_member's_sign": {"agree": 6, "disagree": 0}, "on_each_pair's_order": {"agree": 10, "disagree": 0, "too_close_to_tell": 5}, "mean_difference": 0.15, "mean_absolute_difference_as_percent_of_the_mean_size": 4.6, "mean_absolute_difference_in_changes_between_members_as_percent_of_their_mean_size": 37.3}, "RPBE against r²SCAN": {"on_each_member's_sign": {"agree": 6, "disagree": 0}, "on_each_pair's_order": {"agree": 11, "disagree": 0, "too_close_to_tell": 4}, "mean_difference": -0.432, "mean_absolute_difference_as_percent_of_the_mean_size": 13.3, "mean_absolute_difference_in_changes_between_members_as_percent_of_their_mean_size": 10.2}}}]}